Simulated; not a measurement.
{"property": "binding of a point defect to a dislocation", "host": "Ir", "host_structure": "fcc", "dislocation": "1/2⟨110⟩ 60° dislocation", "burgers_vector": "1/2⟨110⟩, 2.71 Å long", "line": "⟨110⟩", "glide_plane": "{111}", "defect": "interstitial Cl", "series": ["Interstitials at the 1/2⟨110⟩ 60° dislocation in Ir, by defect", "Interstitial Cl at the dislocations of Ir, by dislocation", "Interstitial Cl at the 1/2⟨110⟩ 60° dislocation in fcc elements, by host"], "definition": "The defect's energy in the perfect crystal less that at its best place found at the core, each over the same cell without it, so that a positive value means attraction. The defect is defined by the atoms added and removed, and may take any shape.", "cell": "A periodic cell of 630 atoms, 8.1 Å long along the line, has two straight dislocations of opposite sign. Each lies 24 Å from the nearest other, and the cell was strained to cancel its mean normal stresses across the line, which leaves shear stresses of up to 2.5 GPa. Like dislocations repeat every 41 Å on a glide plane, which makes a split or spread core narrower than a lone one. One dislocation takes the defect.", "method": "Plane-wave PAW DFT in our DFT code, at 0 K, with no vibrations or spin–orbit coupling. Every run has a cutoff of 330 eV (the middle of its fade, and below the program's default for many elements), with our DFT code's larger frozen core for Ir, and Gaussian smearing of 0.25 eV. PBEsol relaxed the structures, at its own lattice. The values in r²SCAN and RPBE are single points on those, scaled to each one's own volume. Each supercell's energy follows our DFT code's search for lower electronic states, magnetic ones included. The reference is a perfect supercell of 243 atoms with the same length along the line. Forces are under 0.02 eV/Å, with the atoms over 11 Å across the line from the defect held, on a 1×1×2 k-mesh that is shifted by a quarter step. Half-shifted meshes of 2×3×8 and 3×3×8 in the two cells, run from the same moments with no new search, change PBEsol's binding by +0.15 eV, which is added to each method's value. They also decide between places within 0.08 eV.", "search": "At the core the learned potential PET-MAD made 72 relaxations, from unlike hollows and other places and from random leaps. DFT relaxed 3 structures: the lowest of those. The perfect crystal was searched likewise, with 2 in DFT.", "known_errors": "This kind of calculation narrowly missed its check against measurements. r²SCAN gave 9 of 13 bindings within a factor of 1.5 (median error 18%), while H in Al, N in Fe, O in Ta and Ag in Al were 36 to 70% too weak. Differences between like cases had 13 of 16 signs right, but a median error of 53%, where 50% was allowed. That covers only the hosts Al, Fe, Ni, Cu, Ag, Ta and W. In a test with embedded-atom potentials, this cell bound a vacancy 15% more strongly in Al and 26% more strongly in Cu than a cell over twice as wide. In 5 DFT repeats, a line at least half as long again changed the binding by 0.015 eV (3%) on average. In 11 random cases, a search twice as wide and from another seed changed none by over 0.03 eV (3%). On nine bindings in Al, Cu, Mo and W, eight of them in smaller cells, r²SCAN in VASP differed by 0.012 eV (2%) on average, and by at most 0.035 eV (9%). On 27 in Al, Nb and Ta it differed by 0.029 eV (4%) on average, and most for Fe, whose moments differed too: by 0.12 eV (14%) in Ta, and by 0.23 eV in Nb, where our DFT code found no binding. In 58 tests of r²SCAN, PBEsol and RPBE on small cells, these settings gave forces within 0.5% of those at 600 eV with the default cores.", "binding_energy_eV": {"PBEsol": 5.51, "r²SCAN": 5.94, "RPBE": 5.38}, "agreement": "All find attraction. They span 0.56 eV, or 10% of their mean size.", "by_place": {"about": "PBEsol's binding at each unlike place that it relaxed, on the relaxations' mesh, plus the finer meshes' change of the best place's binding. So the other rows can be 0.1 eV off.", "columns": ["x from the core's middle (Å)", "y", "the clean site's volume (% over the crystal's)", "nearest atoms", "binding (eV)"], "rows": [[-1.5, 1.4, 5.1, "5 Ir at 2.30–2.55 Å", 5.51], [-4.2, 1.6, 3.9, "5 Ir at 2.21–2.70 Å", 4.99], [-2.5, 2.0, 5.9, "6 Ir at 2.26–2.53 Å", 4.44]]}, "structures_in_PBEsol": {"about": "Of the main states. Atoms are given in Å from the guest, with z along the line, and at the core y normal to {111}. The crystal's nearest neighbours are 2.71 Å apart. An interstitial's clean site is the six nearest atoms of the clean cell. A Löwdin charge depends on its basis, and suits only a comparison of the two places.", "clean_core": {"atoms_unlike_the_crystal's_by_common_neighbour_analysis_in_2.71_ang_of_line": {"hcp": 7, "other": 3}}, "at_the_core": {"ang_from_the_core's_middle": 2.0, "side": "away from the extra half-plane (stretched)", "clean_site's_Voronoi_volume_percent_over_the_crystal's": 5.1, "nearest_atoms": "5 Ir at 2.30–2.55 Å", "host_atoms_that_moved_over_0.3_bonds": 2, "Lowdin_charge_e": 0.11, "moment_added_to_the_cell_muB": 0.0, "atoms": ["Cl 0.00 0.00 0.00", "Ir -0.20 2.29 -0.04", "Ir 1.15 -0.02 -2.09", "Ir 1.45 -0.24 1.92", "Ir -2.41 -0.14 -0.20", "Ir 0.31 -2.48 -0.50", "Ir -1.91 -2.39 1.01", "Ir 0.27 -2.48 2.26", "Ir -0.03 2.11 2.65", "Ir 2.54 2.02 -0.98", "Ir -0.44 2.02 -2.75", "Ir -1.91 -2.35 -1.68", "Ir -2.41 -0.08 2.51", "Ir 2.47 -2.38 0.80", "Ir 3.65 -0.09 0.49", "Ir -2.75 2.17 1.25", "Ir 2.58 2.07 1.73", "Ir -2.39 -0.07 -2.89", "Ir -2.80 2.16 -1.45", "Ir -0.17 -0.20 3.86", "Ir 2.51 -2.41 -1.91", "Ir 0.33 -2.43 -3.14"]}, "in_the_perfect_crystal": {"nearest_atoms": "4 Ir at 2.06 Å", "host_atoms_that_moved_over_0.3_bonds": 0, "Lowdin_charge_e": 0.58, "moment_added_to_the_cell_muB": 0.0, "atoms": ["Cl 0.00 0.00 0.00", "Ir 0.05 2.06 0.00", "Ir -1.92 -0.74 0.00", "Ir 1.05 -0.75 1.61", "Ir 1.05 -0.75 -1.61", "Ir -2.32 1.64 1.36", "Ir -2.32 1.64 -1.36", "Ir -1.53 -0.60 2.71", "Ir 0.06 1.64 2.71", "Ir -1.53 -0.60 -2.72", "Ir 0.06 1.64 -2.72", "Ir 2.41 1.64 1.36", "Ir -0.74 -2.82 -1.36", "Ir 2.41 1.64 -1.36", "Ir -0.74 -2.83 1.36", "Ir 3.22 -0.60 0.00", "Ir 1.64 -2.84 0.00"]}}, "run_times": ["PBEsol relaxation of the host alone in the dipole's cell, with a search for lower electronic states, in our DFT code (630 atoms): 256 s on one H200.", "a search of a defect's sites and shapes, with the learned potential PET-MAD, 2 runs (243 to 630 atoms): 400 to 520 s each on 16 vCPUs (AMD EPYC).", "PBEsol relaxation of the defect in the dipole's cell, with a search for lower electronic states, in our DFT code, 3 runs (631 atoms): 193 to 260 s each on one H100.", "PBEsol relaxation of the host after the guest has left, in the dipole's cell, with a search for lower electronic states, in our DFT code (630 atoms): 225 s on one H100.", "PBEsol single point of the host alone in the dipole's cell, on a finer mesh, in our DFT code (630 atoms): 369 s on one H200.", "PBEsol single point of the defect in the dipole's cell, on a finer mesh, in our DFT code (631 atoms): 437 s on one H100.", "r²SCAN single point of the defect in the dipole's cell, with a search for lower electronic states, in our DFT code (631 atoms): 322 s on one H200.", "r²SCAN single point of the host alone in the dipole's cell, with a search for lower electronic states, in our DFT code (630 atoms): 294 s on one H200.", "RPBE single point of the defect in the dipole's cell, with a search for lower electronic states, in our DFT code (631 atoms): 201 s on one H100.", "RPBE single point of the host alone in the dipole's cell, with a search for lower electronic states, in our DFT code (630 atoms): 198 s on one H200.", "PBEsol relaxation of the host alone in the perfect supercell, with a search for lower electronic states, in our DFT code (243 atoms): 751 s on 16 vCPUs (AMD EPYC).", "PBEsol relaxation of the defect in the perfect supercell, with a search for lower electronic states, in our DFT code, 2 runs (244 atoms): 1,133 to 1,474 s each on 16 vCPUs (AMD EPYC).", "PBEsol single point of the host alone in the perfect supercell, on a finer mesh, in our DFT code (243 atoms): 41 s on one H200.", "PBEsol single point of the defect in the perfect supercell, on a finer mesh, in our DFT code (244 atoms): 42 s on one H100.", "r²SCAN single point of the defect in the perfect supercell, with a search for lower electronic states, in our DFT code (244 atoms): 1,574 s on 16 vCPUs (AMD EPYC).", "r²SCAN single point of the host alone in the perfect supercell, with a search for lower electronic states, in our DFT code (243 atoms): 1,219 s on 16 vCPUs (AMD EPYC).", "RPBE single point of the defect in the perfect supercell, with a search for lower electronic states, in our DFT code (244 atoms): 1,082 s on 16 vCPUs (AMD EPYC).", "RPBE single point of the host alone in the perfect supercell, with a search for lower electronic states, in our DFT code (243 atoms): 890 s on 16 vCPUs (AMD EPYC)."]}